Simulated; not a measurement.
{"material": "P31c Si₃N₄(10-10) on Fm-3m KF(100)", "family": "junctions of semiconductors and insulators", "design": {"substrate": "KF", "film": "Si3N4 P31c", "fit": 1}, "method": "One abrupt interface between two stoichiometric slabs in vacuum, at 0 K, with the film strained to the substrate. Indices are on the axes of each space group's standard setting. Each crystal was relaxed beforehand in r²SCAN+rVV10 in VASP. The learned potential PET-MAD ranked its faces and endings, and with D3 chose the arrangement, and but for magnetic metals and some other magnets set the film's thinning and inner displacements and each slab's far face, which DFT holds as they are. r²SCAN+rVV10 in our DFT code (PAW, 480 eV, dipole correction) relaxed up to 6 Å on each side of the interface, and the same atoms of each slab alone, for up to three pairs of endings. The values are those of the pair with the highest work of separation less the cost of its two cuts, which is the potential's less what the bare slabs gain in DFT. Band edges are those of the unstrained bulk crystals in HSE06, plus any spin–orbit shift from r²SCAN in VASP, lined up by the atoms' potentials in each slab's middle, and followed to the interface along any field there.", "check_against_measurements": {"summary": "The valence offsets were compared with published measurements on 103 pairs, whatever face was measured, and the conduction offsets on 40, many of them derived from measured gaps. They were 0.91 and 0.93 eV off (root mean square). Half of the valence offsets were within 0.38 eV, but 19 missed by over 1 eV, and the worst by 3.9 eV. Sorted afterwards, those with a face that is said to be made neutral by a partly filled plane, or with a warning of a field, did no better than predicting no change, and those with a gap of over 6 eV were about 1.2 eV off. The work and the dipole are unchecked. About a fifth of the library was added after this comparison: most of its magnets, ordered alloys and semimetals, every crystal of over 24 atoms, and those with Pr, Nd or a noble gas.", "properties": {"valence offset": {"bar": "missed, with a mean error in a change of 0.92 eV, against a bar of 0.35 and 1.76 for predicting no change", "least_change_taken_as_resolved": "0.95 eV"}, "conduction offset": {"bar": "missed, with a mean error in a change of 0.70 eV, against a bar of 0.35 and 1.42 for predicting no change", "least_change_taken_as_resolved": "0.95 eV"}}}, "known_limit": "Our DFT code often warns that a k-mesh, which is shifted off Γ, lacks the crystal's symmetry. For 107 bulk crystals with that warning, the HSE06 gaps were within 0.1 eV of VASP's. Its effect on the slabs is untested.", "warnings": ["Only those faces of Si₃N₄ that have small cells were tried, so it may have one of lower energy.", "Nothing tests how far the two crystals would react in time, or whether this interface could be grown. Other faces, endings or oxygen contents can give very different values."], "caution": "Some of these results are doubtful; see the notes after them.", "substrate": {"formula": "KF", "space_group": "Fm-3m", "lattice_lengths_A": [5.277, 5.277, 5.277], "face": "(100)", "cells_in_the_ending": 1, "outer_planes_before_relaxing": "KF, KF at 2.6 Å", "on_the_relaxed_bare_face": "each element's outermost atom lies at a depth of 0.0 Å for K and 0.0 Å for F", "hse06_gap_eV": 8.4, "r2scan_rvv10_gap_without_spin_orbit_coupling_eV": 6.93, "spin_orbit_coupling_included": false, "bare_ionisation_energy_eV": 7.67, "bare_electron_affinity_eV": -0.73}, "film": {"formula": "Si3N4", "space_group": "P31c", "lattice_lengths_A": [7.744, 7.744, 5.614], "face": "(10-10)", "cells_in_the_ending": 1, "outer_planes_before_relaxing": "Si, SiN at 0.7 Å, N₄ at 1.2 Å, Si at 1.7 Å (the cut goes through a plane of Si₂, and leaves it partly filled, with Si)", "on_the_relaxed_bare_face": "each element's outermost atom lies at a depth of 0.0 Å for Si and 0.1 Å for N", "note": "The lattice lengths are the unstrained crystal's, and the bare levels the strained film's.", "hse06_gap_eV": 6.14, "r2scan_rvv10_gap_without_spin_orbit_coupling_eV": 5.31, "spin_orbit_coupling_included": false, "bare_ionisation_energy_eV": 6.54, "bare_electron_affinity_eV": 0.4}, "fit": "2 cells of Si₃N₄(10-10) on 6 of KF(100), with [1-210] along [011], in 83.5 Å² and 252 atoms; the film is strained by −0.3% and −3.6% in the plane and +1.3% along its normal", "values": {"valence_offset_eV": 2.95, "conduction_offset_eV": 0.69, "work_of_separation_J_per_m2": 1.49, "shortest_distance_across_A": 1.63, "interface_dipole_eV": 1.82, "alignment": "staggered (type II), with the lower conduction edge in KF and the higher valence edge in Si₃N₄"}, "standard_errors": {}, "definitions": {"valence_offset_eV": "The film's valence edge less the substrate's.", "conduction_offset_eV": "The film's conduction edge less the substrate's.", "work_of_separation_J_per_m2": "The energy to part the interface into two relaxed slabs, with the film still strained.", "shortest_distance_across_A": "The shortest distance between an atom of the substrate and one of the film.", "interface_dipole_eV": "How far joining raises the film's levels against the substrate's, from where a common vacuum level puts them."}, "search": ["the learned potential PET-MAD, with D3's dispersion, relaxed 32 placings of 2 pairs of endings, and has a work of separation of 1.62 J/m² for this one", "KF ends, before relaxing and in one cell of its face, in KF, KF at 2.6 Å", "Si₃N₄ ends, before relaxing and in one cell of its face, in Si, SiN at 0.7 Å, N₄ at 1.2 Å, Si at 1.7 Å (the cut goes through a plane of Si₂, and leaves it partly filled, with Si)"], "other_endings": ["in the same DFT with Si₃N₄ ending in N₂, Si₂N at 0.5 Å, Si at 1.1 Å, Si at 1.7 Å (the cut goes through a plane of N₄, and leaves it partly filled, with N₂), which ranks 0.73 J/m² behind: valence offset +1.40 eV, conduction offset −0.86 eV, dipole +2.04 eV and work of separation 0.70 J/m², with a bare ionisation energy of 8.32 eV for Si₃N₄ and Si–F nearest across (its joined cell's furthest atom, of F, moved 2.56 Å; less sure, for a rearranged joined cell, a rearranged bare slab and the start of a reaction or of mixing)"], "bonding": "shortest distance across 1.63 Å (Si–F, the film's atom first); contacts within 1.17 times their covalent radii and 0.7 Å of both atoms' shortest: Si–F 2.4 per nm² at 1.63 Å, N–K 8.4 per nm² at 2.63–3.16 Å, Si–K 2.4 per nm² at 3.28–3.46 Å", "structure": {"cell_A": [[7.462, 0.0, 0.0], [0.0, 11.193, 0.0], [0.0, 0.0, 51.2]], "symbols": "K F K F K F K F K F K F K F K F K F K F K F K F K F K F K F K F K F K F K F K F K F K F K F K F K F K F K F K F K F K F K F K F K F K F K F K F K F K F K F K F K F K F Si Si N N N N N Si Si Si Si N N N N N N Si Si Si Si N N N N N Si Si Si Si N N N N N Si Si Si Si N N N N N N Si Si Si Si N N N N N Si Si Si Si N N N N N Si Si Si Si N N N N N N Si Si Si Si N N N N N Si Si Si Si N N N N N Si Si Si Si N N N N N N Si Si Si Si N N N N N Si Si Si Si N N N N N Si Si Si Si N N N N N N Si Si Si Si N N N N N Si Si Si Si N N N N N Si Si Si Si N N N N N N Si Si Si Si N N N N N Si Si", "substrate_atoms": 84, "positions_from_the_learned_potential_A": [[0.0, 11.19, 6.67], [1.87, 1.86, 6.69], [1.87, 1.87, 9.32], [0.0, 0.01, 9.3], [0.0, 0.0, 11.96], [1.87, 1.87, 11.96], [1.87, 1.87, 14.6], [0.0, 0.0, 14.6], [0.0, 0.0, 17.24], [1.87, 1.87, 17.24], [1.9, 1.8, 19.9], [7.38, 11.18, 20.15], [0.19, 11.15, 22.72], [1.84, 1.87, 22.49], [0.0, 3.73, 6.67], [1.87, 5.6, 6.69], [1.87, 5.6, 9.32], [0.0, 3.74, 9.3], [-0.0, 3.73, 11.96], [1.87, 5.6, 11.96], [1.87, 5.6, 14.6], [-0.0, 3.73, 14.6], [-0.0, 3.73, 17.24], [1.87, 5.6, 17.24], [1.93, 5.64, 19.75], [7.45, 3.69, 19.92], [0.24, 3.94, 22.47], [1.95, 5.65, 22.21], [0.0, 7.46, 6.67], [1.87, 9.33, 6.69], [1.87, 9.34, 9.32], [0.0, 7.47, 9.3], [-0.0, 7.46, 11.96], [1.87, 9.33, 11.96], [1.87, 9.33, 14.6], [-0.0, 7.46, 14.6], [-0.0, 7.46, 17.24], [1.87, 9.33, 17.24], [1.94, 9.31, 19.99], [7.44, 7.5, 19.91], [0.1, 7.25, 22.46], [1.79, 9.21, 22.61], [3.73, 11.19, 6.67], [5.6, 1.86, 6.69], [5.61, 1.87, 9.32], [3.73, 0.01, 9.3], [3.73, 11.19, 11.96], [5.6, 1.87, 11.96], [5.6, 1.87, 14.6], [3.73, 11.19, 14.6], [3.73, 11.19, 17.24], [5.6, 1.87, 17.24], [5.59, 1.86, 19.81], [3.8, 0.01, 19.93], [3.21, 11.14, 23.65], [5.76, 2.75, 23.65], [3.73, 3.73, 6.67], [5.6, 5.6, 6.69], [5.61, 5.6, 9.32], [3.73, 3.74, 9.3], [3.73, 3.73, 11.96], [5.6, 5.6, 11.96], [5.6, 5.6, 14.6], [3.73, 3.73, 14.6], [3.73, 3.73, 17.24], [5.6, 5.6, 17.24], [5.55, 5.62, 19.91], [3.75, 3.66, 19.96], [3.6, 3.86, 22.61], [5.58, 5.56, 22.47], [3.73, 7.46, 6.67], [5.6, 9.33, 6.69], [5.61, 9.34, 9.32], [3.73, 7.47, 9.3], [3.73, 7.46, 11.96], [5.6, 9.33, 11.96], [5.6, 9.33, 14.6], [3.73, 7.46, 14.6], [3.73, 7.46, 17.24], [5.6, 9.33, 17.24], [5.56, 9.3, 19.84], [3.76, 7.5, 19.79], [3.32, 7.11, 23.64], [5.76, 8.75, 23.56], [5.95, 6.09, 44.53], [0.04, 3.16, 43.92], [6.23, 2.13, 44.39], [6.85, 4.82, 44.02], [1.52, 2.65, 44.21], [4.36, 0.61, 43.97], [3.87, 3.49, 43.62], [4.81, 2.2, 43.36], [3.99, 4.97, 42.85], [6.83, 4.94, 42.21], [2.28, 3.19, 42.82], [2.46, 4.85, 42.12], [0.1, 3.43, 42.06], [5.26, 2.14, 41.69], [5.24, 4.99, 41.67], [0.16, 0.72, 41.66], [2.58, 2.02, 41.52], [1.79, 6.1, 41.18], [6.86, 2.16, 41.15], [3.99, 2.19, 40.57], [4.95, 4.99, 40.0], [4.13, 0.81, 39.55], [4.06, 3.59, 39.57], [1.58, 5.82, 39.47], [6.93, 2.11, 39.41], [6.41, 4.89, 39.1], [0.04, 6.18, 38.81], [2.88, 6.17, 38.41], [6.61, 3.37, 38.28], [3.77, 3.38, 37.88], [2.68, 2.09, 37.59], [3.2, 4.91, 37.28], [5.31, 3.02, 37.22], [0.35, 0.8, 37.11], [0.39, 3.6, 37.09], [1.25, 2.2, 36.64], [0.28, 5.01, 36.1], [3.13, 5.01, 35.55], [5.51, 3.34, 35.53], [6.26, 4.87, 35.26], [3.91, 3.58, 34.98], [1.54, 2.22, 34.95], [1.54, 5.01, 34.94], [3.91, 0.79, 34.92], [6.26, 2.07, 34.64], [5.51, 6.13, 34.36], [3.14, 2.21, 34.35], [0.28, 2.21, 33.79], [1.25, 5.0, 33.25], [0.39, 0.8, 32.8], [0.36, 3.59, 32.78], [5.31, 5.82, 32.67], [3.2, 2.11, 32.61], [2.68, 4.89, 32.3], [3.77, 6.18, 32.01], [6.61, 6.17, 31.61], [2.88, 3.37, 31.48], [0.04, 3.38, 31.09], [6.41, 2.09, 30.79], [6.98, 4.94, 30.46], [1.58, 3.04, 30.41], [4.06, 0.79, 30.33], [4.13, 3.62, 30.34], [4.95, 2.2, 29.89], [4.0, 5.0, 29.31], [6.89, 4.98, 28.73], [1.79, 3.32, 28.7], [2.58, 4.82, 28.34], [0.17, 3.53, 28.23], [5.24, 2.19, 28.23], [5.28, 4.94, 28.2], [0.13, 0.64, 27.84], [2.47, 2.07, 27.77], [2.23, 6.03, 27.05], [6.83, 2.17, 27.66], [4.0, 2.17, 27.04], [4.83, 4.96, 26.53], [3.86, 0.67, 26.29], [4.32, 3.41, 25.91], [1.51, 5.66, 25.56], [6.82, 2.03, 25.92], [6.24, 4.86, 25.5], [7.43, 5.98, 25.93], [5.89, 3.21, 25.2], [5.95, 0.49, 44.53], [0.04, 8.76, 43.92], [6.23, 7.73, 44.39], [6.85, 10.41, 44.02], [1.52, 8.25, 44.21], [4.36, 6.21, 43.97], [3.87, 9.09, 43.62], [4.81, 7.8, 43.36], [3.99, 10.57, 42.85], [6.83, 10.54, 42.21], [2.28, 8.79, 42.82], [2.46, 10.45, 42.12], [0.1, 9.02, 42.06], [5.26, 7.73, 41.69], [5.24, 10.59, 41.67], [0.16, 6.31, 41.66], [2.58, 7.61, 41.52], [1.79, 0.5, 41.18], [6.86, 7.76, 41.15], [3.99, 7.79, 40.57], [4.95, 10.59, 40.0], [4.13, 6.41, 39.55], [4.06, 9.18, 39.57], [1.58, 0.22, 39.47], [6.93, 7.71, 39.41], [6.41, 10.48, 39.1], [0.04, 0.58, 38.81], [2.88, 0.58, 38.41], [6.61, 8.97, 38.28], [3.77, 8.98, 37.88], [2.68, 7.69, 37.59], [3.2, 10.5, 37.28], [5.31, 8.62, 37.22], [0.35, 6.39, 37.11], [0.39, 9.2, 37.09], [1.25, 7.79, 36.64], [0.28, 10.61, 36.1], [3.13, 10.61, 35.55], [5.51, 8.93, 35.53], [6.26, 10.47, 35.26], [3.91, 9.18, 34.98], [1.54, 7.81, 34.95], [1.54, 10.6, 34.94], [3.91, 6.38, 34.92], [6.26, 7.67, 34.64], [5.51, 0.54, 34.36], [3.14, 7.81, 34.35], [0.28, 7.81, 33.79], [1.25, 10.59, 33.25], [0.39, 6.4, 32.8], [0.36, 9.19, 32.78], [5.31, 0.22, 32.67], [3.2, 7.71, 32.61], [2.68, 10.48, 32.3], [3.77, 0.58, 32.01], [6.61, 0.58, 31.61], [2.88, 8.97, 31.48], [0.04, 8.98, 31.09], [6.41, 7.69, 30.79], [6.98, 10.53, 30.47], [1.58, 8.63, 30.41], [4.06, 6.39, 30.32], [4.13, 9.21, 30.34], [4.96, 7.79, 29.88], [4.0, 10.59, 29.33], [6.89, 10.56, 28.75], [1.79, 8.9, 28.69], [2.58, 10.41, 28.36], [0.17, 9.12, 28.21], [5.26, 7.79, 28.22], [5.28, 10.54, 28.22], [0.13, 6.23, 27.77], [2.48, 7.67, 27.75], [2.23, 0.42, 27.09], [6.84, 7.77, 27.61], [4.01, 7.77, 27.04], [4.82, 10.56, 26.56], [3.88, 6.27, 26.27], [4.33, 9.02, 25.91], [1.48, 11.18, 25.64], [6.79, 7.63, 25.84], [6.22, 10.53, 25.51], [7.43, 0.4, 26.02], [5.9, 8.88, 25.17]], "relaxed_positions_A": [[0.0, 11.19, 6.67], [1.87, 1.86, 6.69], [1.87, 1.87, 9.32], [0.0, 0.01, 9.3], [0.0, 0.0, 11.96], [1.87, 1.87, 11.96], [1.87, 1.87, 14.6], [0.0, 0.0, 14.6], [0.0, 0.0, 17.24], [1.87, 1.87, 17.24], [1.91, 1.82, 19.92], [7.39, 11.19, 20.14], [0.22, 11.2, 22.78], [1.89, 1.9, 22.48], [0.0, 3.73, 6.67], [1.87, 5.6, 6.69], [1.87, 5.6, 9.32], [0.0, 3.74, 9.3], [0.0, 3.73, 11.96], [1.87, 5.6, 11.96], [1.87, 5.6, 14.6], [0.0, 3.73, 14.6], [0.0, 3.73, 17.24], [1.87, 5.6, 17.24], [1.94, 5.64, 19.76], [7.47, 3.7, 19.91], [0.28, 3.96, 22.52], [1.96, 5.7, 22.2], [0.0, 7.46, 6.67], [1.87, 9.33, 6.69], [1.87, 9.34, 9.32], [0.0, 7.47, 9.3], [0.0, 7.46, 11.96], [1.87, 9.33, 11.96], [1.87, 9.33, 14.6], [0.0, 7.46, 14.6], [0.0, 7.46, 17.24], [1.87, 9.33, 17.24], [1.94, 9.32, 20.0], [7.45, 7.5, 19.88], [0.08, 7.27, 22.46], [1.78, 9.24, 22.59], [3.73, 11.19, 6.67], [5.6, 1.86, 6.69], [5.61, 1.87, 9.32], [3.73, 0.01, 9.3], [3.73, 11.19, 11.96], [5.6, 1.87, 11.96], [5.6, 1.87, 14.6], [3.73, 11.19, 14.6], [3.73, 11.19, 17.24], [5.6, 1.87, 17.24], [5.59, 1.88, 19.84], [3.81, 0.01, 19.87], [3.24, 11.16, 23.67], [5.77, 2.74, 23.63], [3.73, 3.73, 6.67], [5.6, 5.6, 6.69], [5.61, 5.6, 9.32], [3.73, 3.74, 9.3], [3.73, 3.73, 11.96], [5.6, 5.6, 11.96], [5.6, 5.6, 14.6], [3.73, 3.73, 14.6], [3.73, 3.73, 17.24], [5.6, 5.6, 17.24], [5.54, 5.62, 19.92], [3.75, 3.68, 19.94], [3.59, 3.93, 22.74], [5.64, 5.54, 22.44], [3.73, 7.46, 6.67], [5.6, 9.33, 6.69], [5.61, 9.34, 9.32], [3.73, 7.47, 9.3], [3.73, 7.46, 11.96], [5.6, 9.33, 11.96], [5.6, 9.33, 14.6], [3.73, 7.46, 14.6], [3.73, 7.46, 17.24], [5.6, 9.33, 17.24], [5.56, 9.3, 19.85], [3.77, 7.51, 19.75], [3.2, 7.22, 23.72], [5.73, 8.75, 23.55], [5.94, 6.08, 44.54], [0.03, 3.16, 43.92], [6.23, 2.13, 44.4], [6.85, 4.81, 44.02], [1.51, 2.64, 44.21], [4.36, 0.61, 43.97], [3.86, 3.49, 43.62], [4.8, 2.19, 43.36], [3.98, 4.96, 42.85], [6.83, 4.94, 42.21], [2.27, 3.18, 42.83], [2.46, 4.85, 42.13], [0.09, 3.42, 42.07], [5.25, 2.13, 41.7], [5.23, 4.99, 41.67], [0.15, 0.71, 41.67], [2.57, 2.01, 41.52], [1.78, 6.09, 41.19], [6.86, 2.16, 41.15], [3.99, 2.18, 40.57], [4.94, 4.99, 40.01], [4.12, 0.81, 39.55], [4.05, 3.58, 39.58], [1.57, 5.81, 39.47], [6.93, 2.1, 39.42], [6.4, 4.88, 39.11], [0.03, 6.17, 38.81], [2.88, 6.17, 38.41], [6.61, 3.37, 38.29], [3.76, 3.37, 37.89], [2.67, 2.08, 37.59], [3.19, 4.9, 37.28], [5.3, 3.02, 37.23], [0.35, 0.79, 37.12], [0.38, 3.6, 37.1], [1.24, 2.19, 36.65], [0.27, 5.0, 36.11], [3.13, 5.0, 35.55], [5.5, 3.33, 35.54], [6.26, 4.87, 35.26], [3.9, 3.58, 34.98], [1.53, 2.21, 34.95], [1.53, 5.0, 34.95], [3.91, 0.78, 34.92], [6.26, 2.07, 34.64], [5.51, 6.13, 34.36], [3.13, 2.21, 34.35], [0.27, 2.21, 33.79], [1.24, 4.99, 33.25], [0.38, 0.8, 32.8], [0.35, 3.59, 32.79], [5.3, 5.81, 32.67], [3.2, 2.1, 32.62], [2.67, 4.88, 32.31], [3.76, 6.17, 32.01], [6.61, 6.17, 31.62], [2.88, 3.37, 31.49], [0.03, 3.37, 31.09], [6.4, 2.08, 30.8], [6.97, 4.93, 30.46], [1.58, 3.04, 30.41], [4.05, 0.78, 30.33], [4.12, 3.61, 30.33], [4.94, 2.19, 29.89], [3.99, 4.99, 29.3], [6.88, 4.97, 28.72], [1.79, 3.31, 28.7], [2.58, 4.81, 28.32], [0.17, 3.52, 28.23], [5.23, 2.18, 28.22], [5.27, 4.94, 28.19], [0.12, 0.63, 27.83], [2.47, 2.05, 27.77], [2.23, 6.01, 27.04], [6.83, 2.17, 27.66], [3.99, 2.16, 27.03], [4.83, 4.95, 26.52], [3.85, 0.66, 26.27], [4.32, 3.4, 25.9], [1.51, 5.66, 25.53], [6.82, 2.03, 25.92], [6.25, 4.85, 25.48], [7.43, 5.98, 25.92], [5.89, 3.21, 25.19], [5.94, 0.49, 44.54], [0.03, 8.76, 43.92], [6.23, 7.72, 44.4], [6.85, 10.41, 44.02], [1.51, 8.24, 44.21], [4.36, 6.2, 43.97], [3.86, 9.09, 43.62], [4.8, 7.79, 43.36], [3.98, 10.56, 42.85], [6.83, 10.53, 42.21], [2.27, 8.78, 42.83], [2.46, 10.44, 42.13], [0.09, 9.02, 42.07], [5.25, 7.73, 41.7], [5.23, 10.58, 41.67], [0.15, 6.31, 41.67], [2.57, 7.61, 41.52], [1.78, 0.5, 41.19], [6.86, 7.75, 41.15], [3.99, 7.78, 40.57], [4.94, 10.58, 40.01], [4.12, 6.4, 39.55], [4.05, 9.18, 39.58], [1.57, 0.22, 39.47], [6.93, 7.7, 39.42], [6.4, 10.48, 39.11], [0.03, 0.57, 38.81], [2.88, 0.57, 38.41], [6.61, 8.96, 38.29], [3.76, 8.97, 37.89], [2.67, 7.68, 37.59], [3.19, 10.5, 37.28], [5.3, 8.61, 37.23], [0.35, 6.39, 37.12], [0.38, 9.19, 37.1], [1.24, 7.79, 36.65], [0.27, 10.6, 36.11], [3.13, 10.6, 35.55], [5.5, 8.93, 35.54], [6.26, 10.46, 35.26], [3.9, 9.18, 34.98], [1.53, 7.81, 34.95], [1.53, 10.6, 34.95], [3.91, 6.38, 34.92], [6.26, 7.66, 34.64], [5.51, 0.53, 34.36], [3.13, 7.8, 34.35], [0.27, 7.8, 33.79], [1.24, 10.59, 33.25], [0.38, 6.39, 32.8], [0.35, 9.18, 32.79], [5.3, 0.22, 32.67], [3.2, 7.7, 32.62], [2.67, 10.48, 32.31], [3.76, 0.57, 32.01], [6.61, 0.57, 31.62], [2.88, 8.96, 31.49], [0.03, 8.97, 31.09], [6.4, 7.68, 30.8], [6.97, 10.52, 30.47], [1.58, 8.63, 30.41], [4.05, 6.38, 30.32], [4.12, 9.2, 30.34], [4.95, 7.78, 29.88], [3.99, 10.58, 29.32], [6.88, 10.55, 28.75], [1.79, 8.89, 28.7], [2.58, 10.4, 28.35], [0.17, 9.11, 28.2], [5.26, 7.78, 28.22], [5.27, 10.53, 28.21], [0.12, 6.22, 27.76], [2.48, 7.65, 27.76], [2.23, 0.41, 27.08], [6.83, 7.76, 27.6], [4.01, 7.76, 27.04], [4.82, 10.56, 26.56], [3.88, 6.27, 26.26], [4.33, 9.01, 25.91], [1.48, 11.17, 25.62], [6.79, 7.63, 25.83], [6.22, 10.52, 25.5], [7.43, 0.4, 26.02], [5.89, 8.88, 25.16]], "largest_force_eV_per_A": 0.055}, "notes_on_the_results": {"warnings": ["Alone, the slab of Si₃N₄ has states deep in its gap, as a face that isn't fully reconstructed does. Its bare levels, the dipole and the work may therefore be far from a real surface's, and so may the line-up where the crystals hardly bond.", "The joined cell has rearranged, moving an atom of F in KF by 1.4 Å, and another search could end elsewhere.", "The crystals have begun to react or mix, and the values include that. These atoms have lost at least half of their shortest bonds to their own crystal, and are bonded to the other: 1 K of KF (from F to N) and 1 F of KF (from K to Si)."]}, "run_times": ["structure search with the learned potential PET-MAD and D3 (252 atoms): 913 s on 16 vCPUs (AMD EPYC).", "r²SCAN+rVV10 potentials and edges of a bulk crystal in our DFT code, 2 runs (2 to 28 atoms): 5 to 8 s each on 16 vCPUs (AMD EPYC).", "HSE06 band edges of a bulk crystal in our DFT code, 2 runs (2 to 28 atoms): 5 to 12 s each on 16 vCPUs (AMD EPYC).", "r²SCAN+rVV10 relaxation of a slab in our DFT code, 5 runs (84 to 252 atoms): 72 to 957 s each on 16 vCPUs (Intel Xeon).", "r²SCAN+rVV10 single point of a slab in our DFT code, 5 runs (84 to 252 atoms): 51 to 301 s each on 16 vCPUs (Intel Xeon)."]}